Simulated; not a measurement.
{"subject": "The ideal tensile strength of the Σ9 (221)[1-10] symmetric tilt boundary of Ir (fcc), with Th in place of Ir", "series": ["Tensile strength of the Σ9 (221)[1-10] symmetric tilt boundary of Ir (fcc) with guests, at 2.2 atoms per nm²", "Tensile strength of grain boundaries of Ir (fcc) with Th"], "method": "Plane-wave PAW DFT in VASP 6.6.1 (our patched build, which its runs name), at 0 K, without vibrations or spin–orbit coupling. A periodic bicrystal is stretched along its boundaries' normal, with its width held at the bulk's and no shear strain, and its atoms are relaxed at each step. The strength is the highest normal stress on that path. r²SCAN, PBEsol and RPBE each have a path of their own, on their own lattice and with their own random shaking. The cell is too small for a crack or a dislocation to start locally, so this is an ideal strength, far above a real one. The cell has 76 sites, is 5.4 Å across at its narrowest, and has two equivalent boundaries about 13 Å apart. Their starting form was proposed by a search on potentials, relaxed by DFT in our DFT code, and scaled to VASP's lattice. Strains count from that clean cell's height. Each boundary has one Th atom for every 0.45 nm², started at the site that was lowest for it in a wider cell, though another may be lower at this coverage. Whether so much would gather there isn't tested. A large guest's path starts compressed, and that of a small one on a site may start stretched. The clean boundary is pulled in the same cell, which may be wider than its smallest repeat, and so weaker. The steps are of 3% strain, until the stress has fallen by a fifth, or for three steps after its highest. A bicrystal goes on past such a fall while it has slid more than it has opened, and for up to six steps after its highest while its stress is rising again. Two more, of 1.5% and 0.75%, then start from the highest point so far, and from any earlier peak that it fell a fifth from. In a bicrystal they also start wherever a steep rise broke off, if it could have passed the highest stress by a tenth within them. Each step's start is shaken by 0.02 Å, and relaxed without symmetry, by an optimiser of ours, to 0.008 eV/Å, or until its stress is 30% under the highest. So a stress that is marked as not fully relaxed shows only where we stopped, and might have fallen to nothing. No test for saddles follows, and the highest point usually lies slightly past an instability. The datasets are Ir and Th, the cutoff is 450 eV, and the Gaussian smearing is 0.15 eV. The bicrystal's mesh is 6×4×1. Stresses are corrected for the basis's own (Pulay) stress, which was found from the bulk's energies, and is +0.1 GPa in r²SCAN. The k-points that are listed for the lattice's runs are counted before the crystal's symmetry reduced them. The paths have no spin. r²SCAN's highest point is also solved from a start with parallel moments on its transition metals, though a rough first run in PBEsol can remove weak ones.", "known_errors": "In our tests, other shaking and a finer k-mesh changed 15 strengths of six boundaries by a median 2%, but one by over 10% (Cu with Bi), and moved Cu's stresses before the peak by up to 9% of its strength, and Al's by about 5%. Merely rerunning an Ir boundary that rearranges changed its strength by up to 12%. Doubling the cell's narrow side lowered the strength of Mo's Σ5 (310) by 11%, and made the Σ3 (111) of Mo and W give way sooner too, but didn't change that of NiAl's Σ5 (310). A second code, our DFT code, with the unstretched cell's height and shear relaxed, gave seven r²SCAN strengths from 5% lower to 0.5% higher. ", "lab_check": "This sort passed its lab check, of the sign of a guest's effect in metals, but with no margin. By the median of two or three boundaries, r²SCAN had the right sign for 36 of 37 pairs of guest and metal that mechanical tests find embrittled, and for 4 of 6 that they find strengthened. Three of those six changes are within 2% of zero, and it wrongly has Th weaken Ir by about 30%. Two more pairs had too few values. Most of the measurements are loose, and the strengths' sizes are unchecked.", "doubts": ["Some of these results are doubtful; see the notes after them."], "the_clean_boundary": {"strain_percent_and_stress_GPa": {"r²SCAN": [[0.0, -0.2], [3.0, 15.3], [6.0, 26.9], [9.0, 33.0], [9.75, 22.2, "not fully relaxed"], [10.5, 22.0, "not fully relaxed"], [12.0, 22.1, "not fully relaxed"]], "PBEsol": [[0.0, 0.3], [3.0, 16.2], [6.0, 28.1], [9.0, 35.1], [9.75, 35.8], [10.5, 24.0, "not fully relaxed"], [12.0, 23.8, "not fully relaxed"]], "RPBE": [[0.0, 0.0], [3.0, 13.6], [6.0, 23.7], [9.0, 28.6], [9.75, 16.8, "not fully relaxed"], [10.5, 17.3, "not fully relaxed"], [12.0, 18.7, "not fully relaxed"]]}, "strength_GPa": {"r²SCAN": 33.0, "PBEsol": 35.8, "RPBE": 28.6}, "r²SCAN_at_the_highest_stress": {"mean_sideways_stress_GPa": 15.2, "shear_stress_on_the_plane_GPa": 0.1}, "r²SCAN_structures": {"most_stretched_bond": {"atoms": "Ir–Ir", "length_A": {"at_0_percent": 2.74, "at_the_highest_stress": 3.28}, "its_nearer_atom_from_a_boundary_A": 1.7}, "roomiest_hole": {"at_0_percent": {"radius_to_the_nearest_nucleus_A": 2.1, "that_atom's_first_distance_from_a_boundary_A": 1}, "at_the_highest_stress": {"radius_to_the_nearest_nucleus_A": 2.3, "that_atom's_first_distance_from_a_boundary_A": 1}, "at_12_percent_not_fully_relaxed": {"radius_to_the_nearest_nucleus_A": 3.0, "that_atom's_first_distance_from_a_boundary_A": 1}}, "largest_sideways_slip_between_neighbours_A": {"at_the_highest_stress": 0.1, "at_12_percent_not_fully_relaxed": 1.0}}}, "the_boundary_with_Th": {"strain_percent_and_stress_GPa": {"r²SCAN": [[0.0, -9.0], [3.0, 6.7], [6.0, 16.7], [9.0, 20.3], [12.0, 19.3], [15.0, 21.4], [15.75, 21.0], [16.5, 20.8], [18.0, 14.8, "not fully relaxed"], [21.0, 13.5, "not fully relaxed"]], "PBEsol": [[0.0, -8.4], [3.0, 7.8], [6.0, 18.6], [7.5, 20.2], [8.25, 16.4], [9.0, 18.2], [12.0, 19.3], [15.0, 23.3], [15.75, 23.7], [16.5, 23.2], [18.0, 15.8, "not fully relaxed"], [21.0, 15.3, "not fully relaxed"]], "RPBE": [[0.0, -7.9], [3.0, 6.0], [6.0, 14.4], [7.5, 14.7], [8.25, 16.4], [9.0, 14.4], [12.0, 15.3], [15.0, 18.5], [15.75, 18.0], [16.5, 16.4], [18.0, 13.0, "not fully relaxed"]]}, "last_stress_before_it_first_gave_way_GPa": {"r²SCAN": 16.7, "PBEsol": 20.2, "RPBE": 14.4}, "strength_GPa": {"r²SCAN": 21.4, "PBEsol": 23.7, "RPBE": 18.5}, "r²SCAN_at_the_highest_stress": {"mean_sideways_stress_GPa": 13.3, "shear_stress_on_the_plane_GPa": 0.0}, "r²SCAN_structures": {"most_stretched_bond": {"atoms": "Ir–Ir", "length_A": {"at_0_percent": 2.84, "at_the_highest_stress": 5.86}, "its_nearer_atom_from_a_boundary_A": 0.5}, "roomiest_hole": {"at_0_percent": {"radius_to_the_nearest_nucleus_A": 2.1, "that_atom's_first_distance_from_a_boundary_A": 1}, "at_the_highest_stress": {"radius_to_the_nearest_nucleus_A": 2.7, "that_atom's_first_distance_from_a_boundary_A": 2}, "at_21_percent_not_fully_relaxed": {"radius_to_the_nearest_nucleus_A": 3.4, "that_atom's_first_distance_from_a_boundary_A": 1}}, "largest_sideways_slip_between_neighbours_A": {"at_the_highest_stress": 2.6, "at_21_percent_not_fully_relaxed": 3.3}}}, "result": {"strength_GPa": {"r²SCAN": 21.4, "PBEsol": 23.7, "RPBE": 18.5}, "change_from_the_clean_boundary_percent": {"r²SCAN": -35.2, "PBEsol": -33.8, "RPBE": -35.3}, "agreement": "The methods span 22% of the highest strength. In r²SCAN, PBEsol and RPBE it's weaker than the clean boundary. In r²SCAN, PBEsol and RPBE a boundary rearranged before its highest stress, so that comparison is less sure."}, "structure": {"about": "The bicrystal at its highest stress, relaxed in r²SCAN, in Cartesian Å. Its boundaries began near 0.5 and 0.0 of its height.", "cell": [[5.448, 0.0, 0.0], [2.724, 8.173, 0.0], [0.0, 0.0, 28.759]], "atoms": ["Ir 7.62 8.58 -0.39", "Ir 0.47 -0.14 1.86", "Ir 1.67 2.06 2.66", "Ir 5.91 4.30 3.21", "Ir 7.29 6.66 3.89", "Ir 0.46 0.75 4.61", "Ir 1.83 3.04 5.16", "Ir 5.93 5.30 5.91", "Ir 7.29 7.58 6.59", "Ir 0.47 1.68 7.22", "Ir 1.84 3.93 7.90", "Ir 5.92 6.20 8.55", "Ir 1.82 0.33 9.23", "Ir 5.93 2.60 9.92", "Ir 1.83 4.88 10.49", "Ir 5.93 7.12 11.18", "Ir 1.85 1.21 11.87", "Ir 1.71 5.68 13.04", "Ir 0.56 -0.41 13.98", "Ir 7.72 8.31 16.24", "Ir 6.52 6.11 17.04", "Ir 2.28 3.87 17.59", "Ir 0.89 1.51 18.27", "Ir 7.73 7.42 18.99", "Ir 6.35 5.14 19.54", "Ir 2.26 2.87 20.29", "Ir 0.90 0.60 20.97", "Ir 2.26 6.49 21.60", "Ir 6.35 4.24 22.28", "Ir 2.27 1.97 22.93", "Ir 6.36 7.85 23.61", "Ir 2.25 5.58 24.30", "Ir 6.35 3.29 24.87", "Ir 2.26 1.05 25.56", "Ir 6.34 6.96 26.25", "Ir 6.47 2.49 27.42", "Ir 4.67 5.77 1.38", "Ir 3.25 -0.13 1.97", "Ir 5.28 3.27 0.82", "Ir 3.22 4.36 3.30", "Ir 4.57 6.66 3.87", "Ir 3.21 0.75 4.58", "Ir 4.56 3.01 5.26", "Ir 3.20 5.31 5.87", "Ir 4.57 7.57 6.60", "Ir 3.20 1.68 7.22", "Ir 4.56 3.92 7.94", "Ir 3.20 6.21 8.50", "Ir 4.56 0.32 9.22", "Ir 3.20 2.60 10.04", "Ir 4.57 4.89 10.49", "Ir 3.19 7.15 11.30", "Ir 4.58 1.23 11.87", "Ir 3.32 3.30 12.96", "Ir 4.62 5.65 13.07", "Ir 3.52 2.41 15.76", "Ir 4.93 8.30 16.36", "Ir 2.90 4.90 15.20", "Ir 4.97 3.81 17.68", "Ir 3.62 1.51 18.25", "Ir 4.98 7.42 18.96", "Ir 3.63 5.16 19.64", "Ir 4.98 2.87 20.25", "Ir 3.62 0.61 20.98", "Ir 4.98 6.49 21.60", "Ir 3.62 4.25 22.32", "Ir 4.99 1.96 22.88", "Ir 3.62 7.85 23.60", "Ir 4.98 5.58 24.42", "Ir 3.62 3.29 24.87", "Ir 4.99 1.02 25.68", "Ir 3.61 6.94 26.25", "Ir 4.87 4.87 27.34", "Ir 3.57 2.52 27.45", "Th 6.13 2.92 14.40", "Th 2.05 5.25 28.78"]}, "notes_on_the_results": {"doubts": ["In r²SCAN, PBEsol and RPBE, the boundary with Th gave way in part before its highest stress, so that is a rearranged structure's, and may depend much on the steps and the shaking."]}, "run_times": ["r²SCAN stresses of the perfect crystal, for its lattice, in VASP (1 atoms): 82 s on 16 vCPUs (Intel Xeon).", "PBEsol stresses of the perfect crystal, for its lattice, in VASP (1 atoms): 51 s on 16 vCPUs (AMD EPYC).", "RPBE stresses of the perfect crystal, for its lattice, in VASP (1 atoms): 42 s on 16 vCPUs (AMD EPYC).", "r²SCAN relaxation in VASP, 17 runs (76 atoms): 2,311 to 17,408 s each on 32 vCPUs (AMD EPYC, Intel Xeon).", "r²SCAN single point from other starting moments in VASP, 2 runs (76 atoms): 2,285 to 2,634 s each on 32 vCPUs (AMD EPYC).", "PBEsol relaxation in VASP, 19 runs (76 atoms): 928 to 12,326 s each on 32 vCPUs (AMD EPYC, Intel Xeon).", "RPBE relaxation in VASP, 18 runs (76 atoms): 940 to 9,785 s each on 32 vCPUs (AMD EPYC, Intel Xeon)."]}